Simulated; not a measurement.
{"formula": "Rb2KAt3", "space_group": "P-3m1", "property": "Bader charges", "method": {"name": "r²SCAN+rVV10, with Bader's analysis of the density", "program": "our DFT code", "known_error": "In our tests on over 100 crystals, our DFT code's and VASP's mean charges of an element differed by 0.01 e in the median, and by about 0.3 e at most, in perchlorates, where our DFT code's match a calculation with all the electrons."}, "notes": ["A Bader charge is not an oxidation state: in a salt it's usually smaller, and in an alloy it also counts how the atoms share the space.", "Our own script averages the atoms' charges, and gives any maximum of the density on a bond between two like atoms of a non-metal or metalloid to those atoms.", "The values leave out spin–orbit coupling.", "The remaining notes are on the crystal's structure and ground state.", "Nearly all the compounds of At from which the hull is built are copies of like elements' compounds, so a missing competing phase is likelier than usual.", "Spin–orbit coupling, left out unless a result names it, is strong in At. In our r²SCAN tests it raised four astatides' formation energies by 0.2 eV per At atom, lowered KAtF₄'s by as much, and narrowed the astatides' gaps by up to 0.9 eV.", "The gap in r²SCAN+rVV10 is typically 20 to 30% too narrow, by our tests.", "With spin–orbit coupling a gap in r²SCAN+rVV10 is usually too narrow, so it needn't be nearer the real one than the gap without."], "values": {"mean_charges_e": {"Rb": 0.81, "K": 0.82, "At": -0.81}, "mean_basin_volumes_Å3": {"Rb": 31.2, "K": 23.8, "At": 70.6}}, "structure": {"cell": {"a": 5.209, "c": 12.79}, "sites": [["Rb", "2d", "1/3", "2/3", 0.3284], ["K", "1a", 0, 0, 0], ["At", "1b", 0, 0, 0.5], ["At", "2d", "1/3", "2/3", 0.8435]], "relaxed_in": "r²SCAN+rVV10", "starting_structure": "a guess, made by putting other elements into another crystal's structure, with its cell estimated from like compounds, by learned potentials and a fit to DFT's volumes"}, "ground_state": {"method": "r²SCAN+rVV10", "program": "our DFT code", "energy_above_hull_meV_per_atom": 1, "magnetic_order": "none"}, "run_times": {"this_property": ["Our DFT code, r²SCAN+rVV10 single point with Bader charges (6 atoms, 144 k-points): 50 s on 4 vCPUs (Intel Xeon)."]}}